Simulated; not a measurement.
{"series": "Core-level shifts of the host's atoms around a guest on a site of S next to C on a site of S in bulk 2H-WS₂", "what_changes": "the guest and the charge, and with them at times the shape or the kind of site", "about": "These values are gathered from the members' own records, and the series may have further members that aren't given here. A pair of members is compared in the methods that have both. The methods disagree on it if two put it in opposite orders, each by more than any stated margin, and it's otherwise too close to tell if one is within that margin. Signs are counted likewise. A percentage is null where the mean size is within the margin. Agreement between methods doesn't show that they're right.", "quantities": [{"quantity": "the W 4f shift of the defect's own W, or else of the one whose bonds it changes most, or if our count of bonds finds none, of the one within 5.5 Å that has the largest initial-state shift, against its own site in the perfect crystal (or, if it's on none, the mean of the sites), in eV", "methods_and_checks": ["Each is a ΔSCF shift in VASP, with a whole core hole, on r²SCAN's structure in a cell of 120 sites, and is positive for a higher binding energy. A small v is a vacancy. This method missed its lab check: r²SCAN's shifts of hosts' atoms were a mean 56% off those measured for the same bonds at surfaces, at interfaces and in films, mostly too large at charged defects and too small at neutral ones, and its shifts of guests were 89% off. That of Si–H in silicon had the wrong sign, and no metal's line was checked."], "members": [{"member": "C_S–C_S(-2)", "note": "The W is on or near a site of its own, 2.0 Å from the nearest part of the defect, and has 2 C at 2.03 Å and 4 S at 2.39 Å.", "r²SCAN": -1.35, "HSE06": -1.38, "PBEsol": -1.32}, {"member": "C_S–C_S(0)", "note": "The W is on or near a site of its own, 2.0 Å from the nearest part of the defect, and has 2 C at 2.03 Å and 4 S at 2.40 Å.", "r²SCAN": -0.45, "HSE06": -0.42, "PBEsol": -0.45}], "agreement": {"margin": 0.1, "all methods": {"on_each_member's_sign": {"agree": 2, "disagree": 0}, "on_each_pair's_order": {"agree": 1, "disagree": 0}}, "HSE06 against r²SCAN": {"on_each_member's_sign": {"agree": 2, "disagree": 0}, "on_each_pair's_order": {"agree": 1, "disagree": 0}, "mean_difference": 0.0, "mean_absolute_difference_as_percent_of_the_mean_size": 3.3, "mean_absolute_difference_in_changes_between_members_as_percent_of_their_mean_size": 6.7}, "PBEsol against r²SCAN": {"on_each_member's_sign": {"agree": 2, "disagree": 0}, "on_each_pair's_order": {"agree": 1, "disagree": 0}, "mean_difference": 0.015, "mean_absolute_difference_as_percent_of_the_mean_size": 1.7, "mean_absolute_difference_in_changes_between_members_as_percent_of_their_mean_size": 3.3}}}, {"quantity": "the S 2p shift of any S that is bonded to H, or else of the defect's own S, or else of the one whose bonds it changes most, or if our count of bonds finds none, of the one within 5.5 Å that has the largest initial-state shift, against its own site in the perfect crystal (or, if it's on none, the mean of the sites), in eV", "methods_and_checks": ["Each is a ΔSCF shift in VASP, with a whole core hole, on r²SCAN's structure in a cell of 120 sites, and is positive for a higher binding energy. A small v is a vacancy. This method missed its lab check: r²SCAN's shifts of hosts' atoms were a mean 56% off those measured for the same bonds at surfaces, at interfaces and in films, mostly too large at charged defects and too small at neutral ones, and its shifts of guests were 89% off. That of Si–H in silicon had the wrong sign, and no metal's line was checked. In our tests on a few gas molecules, the frozen core of this PAW file for S made S 2p shifts about 6% larger than all-electron ΔSCF's in PySCF."], "members": [{"member": "C_S–C_S(-2)", "note": "The S is on or near a site of its own, 3.2 Å from the nearest part of the defect, and has 3 W at 2.39 to 2.42 Å. It was chosen for its initial-state shift.", "r²SCAN": -1.01, "HSE06": -1.04, "PBEsol": -0.97}, {"member": "C_S–C_S(0)", "note": "The S is on or near a site of its own, 3.2 Å from the nearest part of the defect, and has 3 W at 2.40 Å. It was chosen for its initial-state shift.", "r²SCAN": -0.22, "HSE06": -0.18, "PBEsol": -0.21}], "agreement": {"margin": 0.1, "all methods": {"on_each_member's_sign": {"agree": 2, "disagree": 0}, "on_each_pair's_order": {"agree": 1, "disagree": 0}}, "HSE06 against r²SCAN": {"on_each_member's_sign": {"agree": 2, "disagree": 0}, "on_each_pair's_order": {"agree": 1, "disagree": 0}, "mean_difference": 0.005, "mean_absolute_difference_as_percent_of_the_mean_size": 5.7, "mean_absolute_difference_in_changes_between_members_as_percent_of_their_mean_size": 8.9}, "PBEsol against r²SCAN": {"on_each_member's_sign": {"agree": 2, "disagree": 0}, "on_each_pair's_order": {"agree": 1, "disagree": 0}, "mean_difference": 0.025, "mean_absolute_difference_as_percent_of_the_mean_size": 4.1, "mean_absolute_difference_in_changes_between_members_as_percent_of_their_mean_size": 3.8}}}]}